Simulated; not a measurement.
{"material": "Pna2₁ BiInO₃(100) on I4mm BaSrTi₂O₆(100) [perovskite (110)]", "family": "junctions of semiconductors and insulators", "design": {"substrate": "BaSrTi2O6", "film": "BiInO3", "fit": 1}, "method": "One abrupt interface between two stoichiometric slabs in vacuum, at 0 K, with the film strained to the substrate. Indices are on the axes of each space group's standard setting. Each crystal was relaxed beforehand in r²SCAN+rVV10 in VASP. The learned potential PET-MAD ranked its faces and endings, and with D3 chose the arrangement, and but for magnetic metals and some other magnets set the film's thinning and inner displacements and each slab's far face, which DFT holds as they are. r²SCAN+rVV10 in our DFT code (PAW, 480 eV, dipole correction) relaxed up to 6 Å on each side of the interface, and the same atoms of each slab alone, for up to three pairs of endings. The values are those of the pair with the highest work of separation less the cost of its two cuts, which is the potential's less what the bare slabs gain in DFT. Band edges are those of the unstrained bulk crystals in HSE06, plus any spin–orbit shift, lined up by the atoms' potentials in each slab's middle, and followed to the interface along any field there. The spin–orbit shifts of BiInO₃ are HSE06's own, on that build. They're how far the whole zone's edges move, against the mean potential, when the coupling is turned on. The spin–orbit shifts of BaSrTi₂O₆ are from r²SCAN in VASP.", "check_against_measurements": {"summary": "The valence offsets were compared with published measurements on 103 pairs, whatever face was measured, and the conduction offsets on 40, many of them derived from measured gaps. They were 0.91 and 0.93 eV off (root mean square). Half of the valence offsets were within 0.38 eV, but 19 missed by over 1 eV, and the worst by 3.9 eV. Sorted afterwards, those with a face that is said to be made neutral by a partly filled plane, or with a warning of a field, did no better than predicting no change, and those with a gap of over 6 eV were about 1.2 eV off. The work and the dipole are unchecked. About a fifth of the library was added after this comparison: most of its magnets, ordered alloys and semimetals, every crystal of over 24 atoms, and those with Pr, Nd or a noble gas.", "properties": {"valence offset": {"bar": "missed, with a mean error in a change of 0.92 eV, against a bar of 0.35 and 1.76 for predicting no change", "least_change_taken_as_resolved": "0.95 eV"}, "conduction offset": {"bar": "missed, with a mean error in a change of 0.70 eV, against a bar of 0.35 and 1.42 for predicting no change", "least_change_taken_as_resolved": "0.95 eV"}}}, "known_limit": "Our DFT code often warns that a k-mesh, which is shifted off Γ, lacks the crystal's symmetry. For 107 bulk crystals with that warning, the HSE06 gaps were within 0.1 eV of VASP's. Its effect on the slabs is untested.", "warnings": ["BaSrTi₂O₆ is a small ordered cell, which stands for a crystal whose mixed atoms are usually disordered. Its gap and band edges may differ from a random one's by a few tenths of an eV.", "Nothing tests how far the two crystals would react in time, or whether this interface could be grown. Other faces, endings or oxygen contents can give very different values."], "caution": "Some of these results are doubtful; see the notes after them.", "substrate": {"formula": "BaSrTi2O6", "space_group": "I4mm", "lattice_lengths_A": [5.577, 5.577, 7.928], "face": "(100)", "cells_in_the_ending": 1, "outer_planes_before_relaxing": "O₂, BaSrTi₂O₂ at 1.4 Å, O₄ at 2.8 Å (the cut goes through a plane of O₄, and leaves it partly filled, with O₂)", "on_the_relaxed_bare_face": "each element's outermost atom lies at a depth of 0.0 Å for O, 0.9 Å for Ba, 1.1 Å for Sr and 1.2 Å for Ti", "hse06_gap_eV": 3.31, "r2scan_rvv10_gap_without_spin_orbit_coupling_eV": 2.23, "spin_orbit_coupling_included": true, "bare_ionisation_energy_eV": 7.02, "bare_electron_affinity_eV": 3.72}, "film": {"formula": "BiInO3", "space_group": "Pna2_1", "lattice_lengths_A": [5.972, 5.618, 8.322], "face": "(100)", "cells_in_the_ending": 1, "outer_planes_before_relaxing": "O₂, BiO at 0.9 Å, In₂O at 1.3 Å, Bi at 1.6 Å", "on_the_relaxed_bare_face": "each element's outermost atom lies at a depth of 0.0 Å for O, 0.5 Å for Bi and 1.1 Å for In", "note": "The lattice lengths are the unstrained crystal's, and the bare levels the strained film's.", "hse06_gap_eV": 3.68, "r2scan_rvv10_gap_without_spin_orbit_coupling_eV": 3.42, "spin_orbit_coupling_included": true, "bare_ionisation_energy_eV": 6.82, "bare_electron_affinity_eV": 3.14}, "fit": "1 cell of BiInO₃(100) on 1 of BaSrTi₂O₆(100), with [010] along [010], in 44.2 Å² and 140 atoms; the film is strained by −0.7% and −4.7% in the plane and +2.6% along its normal", "values": {"valence_offset_eV": 0.19, "conduction_offset_eV": 0.57, "work_of_separation_J_per_m2": 2.24, "shortest_distance_across_A": 1.94, "interface_dipole_eV": -0.01, "alignment": "staggered (type II), with the lower conduction edge in BaSrTi₂O₆ and the higher valence edge in BiInO₃"}, "standard_errors": {}, "definitions": {"valence_offset_eV": "The film's valence edge less the substrate's.", "conduction_offset_eV": "The film's conduction edge less the substrate's.", "work_of_separation_J_per_m2": "The energy to part the interface into two relaxed slabs, with the film still strained.", "shortest_distance_across_A": "The shortest distance between an atom of the substrate and one of the film.", "interface_dipole_eV": "How far joining raises the film's levels against the substrate's, from where a common vacuum level puts them."}, "search": ["the learned potential PET-MAD, with D3's dispersion, relaxed 32 placings, and has a work of separation of 2.27 J/m² for this one", "BaSrTi₂O₆ ends, before relaxing and in one cell of its face, in O₂, BaSrTi₂O₂ at 1.4 Å, O₄ at 2.8 Å (the cut goes through a plane of O₄, and leaves it partly filled, with O₂)", "BiInO₃ ends, before relaxing and in one cell of its face, in O₂, BiO at 0.9 Å, In₂O at 1.3 Å, Bi at 1.6 Å", "BaSrTi₂O₆'s indices are on its ordered cell's axes, and its (100) is the (110) face of its parent perovskite"], "other_endings": [], "bonding": "shortest distance across 1.94 Å (O–Ti, the film's atom first); contacts within 1.17 times their covalent radii and 0.7 Å of both atoms' shortest: O–Ti 4.5 per nm² at 1.94–2.04 Å, In–O 4.5 per nm² at 2.15–2.19 Å, Bi–O 2.3 per nm² at 2.39 Å, O–Sr 2.3 per nm² at 2.52 Å, O–Ba 2.3 per nm² at 2.78 Å", "structure": {"cell_A": [[5.577, 0.0, 0.0], [0.0, 7.928, 0.0], [0.0, 0.0, 53.76]], "symbols": "O O Ba Sr Ti Ti O O O O O O Ba Sr Ti Ti O O O O O O Ba Sr Ti Ti O O O O O O Ba Sr Ti Ti O O O O O O Ba Sr Ti Ti O O O O O O Ba Sr Ti Ti O O O O O O Ba Sr Ti Ti O O O O O O Bi O In In O Bi O O O O Bi O In In O Bi O O O O Bi O In In O Bi O O O O Bi O In In O Bi O O O O Bi O In In O Bi O O O O Bi O In In O Bi O O O O Bi O In In O Bi O O", "substrate_atoms": 70, "positions_from_the_learned_potential_A": [[1.21, 2.05, 6.87], [4.34, 5.78, 6.87], [5.57, 7.88, 7.8], [5.55, 3.92, 8.04], [3.04, 5.9, 8.04], [2.51, 1.96, 8.03], [2.77, 7.87, 7.92], [2.8, 3.89, 8.03], [4.06, 5.95, 9.53], [1.21, 5.86, 9.23], [1.5, 1.87, 9.52], [4.34, 1.91, 9.25], [2.77, 3.93, 10.8], [2.8, 7.92, 10.79], [5.52, 1.98, 10.76], [0.05, 5.98, 10.76], [5.57, 3.87, 10.75], [0.02, 7.84, 10.77], [1.4, 1.91, 12.16], [4.18, 1.91, 12.16], [4.19, 5.87, 12.17], [1.39, 5.87, 12.17], [0.0, 7.89, 13.56], [0.0, 3.95, 13.56], [2.79, 5.95, 13.56], [2.79, 1.98, 13.56], [2.79, 7.84, 13.56], [2.79, 3.88, 13.56], [4.19, 5.87, 14.95], [1.39, 5.87, 14.95], [1.4, 1.91, 14.96], [4.18, 1.91, 14.96], [2.79, 3.93, 16.35], [2.79, 7.92, 16.35], [0.0, 1.98, 16.35], [0.0, 5.95, 16.35], [0.0, 3.88, 16.35], [0.0, 7.84, 16.35], [1.4, 1.91, 17.74], [4.18, 1.91, 17.74], [4.19, 5.87, 17.75], [1.39, 5.87, 17.75], [0.0, 7.89, 19.14], [0.0, 3.95, 19.14], [2.79, 5.95, 19.14], [2.79, 1.98, 19.14], [2.79, 7.84, 19.14], [2.79, 3.88, 19.14], [4.19, 5.89, 20.54], [1.4, 5.86, 20.5], [1.4, 1.92, 20.51], [4.18, 1.9, 20.54], [2.8, 3.93, 21.91], [2.77, 7.89, 21.93], [5.58, 1.96, 21.91], [5.56, 5.96, 21.94], [5.56, 3.88, 21.91], [0.06, 7.86, 21.92], [1.41, 1.96, 23.28], [4.21, 1.87, 23.33], [4.26, 5.95, 23.35], [1.47, 5.88, 23.25], [5.53, 7.86, 24.77], [5.56, 3.85, 24.54], [2.7, 5.83, 24.74], [2.75, 1.83, 24.7], [2.68, 7.9, 24.67], [3.03, 3.97, 24.69], [1.24, 5.57, 25.88], [4.02, 1.9, 26.25], [1.9, 2.17, 46.89], [1.91, 5.64, 46.85], [2.82, 7.84, 46.38], [4.87, 3.9, 46.37], [0.12, 2.01, 45.8], [0.13, 5.78, 45.76], [0.81, 7.87, 45.69], [2.78, 3.87, 45.81], [3.84, 1.4, 44.93], [3.86, 6.45, 44.89], [1.04, 2.39, 43.92], [0.99, 5.51, 43.84], [0.06, 7.83, 43.15], [3.68, 3.91, 43.22], [2.93, 1.92, 42.94], [2.92, 5.87, 42.93], [2.19, 7.88, 42.6], [0.17, 3.82, 42.49], [4.77, 1.57, 41.82], [4.67, 6.42, 41.68], [1.88, 2.45, 41.05], [2.03, 5.65, 40.86], [2.93, 7.68, 40.18], [4.98, 3.9, 40.13], [0.1, 1.88, 39.84], [0.13, 5.85, 39.83], [0.83, 7.87, 39.53], [2.88, 3.71, 39.49], [3.78, 1.68, 38.8], [3.93, 6.42, 38.62], [1.14, 2.46, 37.99], [0.99, 5.64, 37.8], [0.09, 7.68, 37.12], [3.61, 3.9, 37.07], [2.92, 1.88, 36.78], [2.89, 5.85, 36.76], [2.2, 7.87, 36.47], [0.14, 3.71, 36.43], [4.81, 1.68, 35.74], [4.67, 6.42, 35.55], [1.88, 2.45, 34.92], [2.03, 5.65, 34.74], [2.93, 7.68, 34.05], [4.98, 3.9, 34.0], [0.1, 1.88, 33.72], [0.13, 5.85, 33.7], [0.83, 7.87, 33.41], [2.88, 3.71, 33.36], [3.78, 1.68, 32.68], [3.93, 6.42, 32.49], [1.14, 2.46, 31.86], [0.99, 5.63, 31.68], [0.08, 7.72, 30.98], [3.63, 3.9, 30.96], [2.91, 1.89, 30.65], [2.88, 5.85, 30.69], [2.19, 7.87, 30.26], [0.15, 3.74, 30.32], [4.81, 1.65, 29.66], [4.61, 6.45, 29.48], [1.91, 2.46, 28.82], [2.01, 5.65, 28.67], [2.81, 7.57, 27.93], [5.01, 3.88, 27.93], [0.1, 1.88, 27.67], [0.05, 5.85, 27.65], [0.7, 7.83, 27.45], [2.84, 3.74, 27.21], [1.36, 2.28, 25.95], [3.88, 6.14, 26.36]], "relaxed_positions_A": [[1.21, 2.05, 6.87], [4.34, 5.78, 6.87], [5.57, 7.88, 7.8], [5.55, 3.92, 8.04], [3.04, 5.9, 8.04], [2.51, 1.96, 8.03], [2.77, 7.87, 7.92], [2.8, 3.89, 8.03], [4.06, 5.95, 9.53], [1.21, 5.86, 9.23], [1.5, 1.87, 9.52], [4.34, 1.91, 9.25], [2.77, 3.93, 10.8], [2.8, 7.92, 10.79], [5.52, 1.98, 10.76], [0.05, 5.98, 10.76], [5.57, 3.87, 10.75], [0.02, 7.84, 10.77], [1.4, 1.91, 12.16], [4.18, 1.91, 12.16], [4.19, 5.87, 12.17], [1.39, 5.87, 12.17], [0.0, 7.89, 13.56], [0.0, 3.95, 13.56], [2.79, 5.95, 13.56], [2.79, 1.98, 13.56], [2.79, 7.84, 13.56], [2.79, 3.88, 13.56], [4.19, 5.87, 14.95], [1.39, 5.87, 14.95], [1.4, 1.91, 14.96], [4.18, 1.91, 14.96], [2.79, 3.93, 16.35], [2.79, 7.92, 16.35], [0.0, 1.98, 16.35], [0.0, 5.95, 16.35], [0.0, 3.88, 16.35], [0.0, 7.84, 16.35], [1.4, 1.91, 17.74], [4.18, 1.91, 17.74], [4.19, 5.87, 17.75], [1.39, 5.87, 17.75], [0.0, 7.89, 19.14], [0.0, 3.95, 19.14], [2.79, 5.95, 19.14], [2.79, 1.98, 19.14], [2.79, 7.84, 19.14], [2.79, 3.88, 19.14], [4.19, 5.89, 20.54], [1.4, 5.87, 20.5], [1.39, 1.92, 20.52], [4.17, 1.9, 20.54], [2.8, 3.92, 21.91], [2.77, 7.88, 21.92], [5.58, 1.96, 21.9], [5.56, 5.96, 21.93], [5.56, 3.88, 21.92], [0.05, 7.86, 21.92], [1.41, 1.96, 23.29], [4.2, 1.87, 23.34], [4.26, 5.95, 23.36], [1.46, 5.88, 23.25], [5.53, 7.86, 24.77], [5.56, 3.85, 24.54], [2.7, 5.83, 24.73], [2.76, 1.83, 24.7], [2.68, 7.91, 24.68], [3.03, 3.97, 24.69], [1.24, 5.57, 25.88], [4.02, 1.9, 26.25], [1.9, 2.17, 46.9], [1.91, 5.64, 46.86], [2.82, 7.84, 46.4], [4.87, 3.9, 46.38], [0.13, 2.01, 45.82], [0.14, 5.77, 45.78], [0.81, 7.86, 45.71], [2.78, 3.87, 45.83], [3.85, 1.39, 44.94], [3.86, 6.45, 44.9], [1.05, 2.39, 43.94], [1.0, 5.51, 43.85], [0.07, 7.83, 43.17], [3.68, 3.9, 43.24], [2.93, 1.92, 42.95], [2.92, 5.87, 42.95], [2.2, 7.88, 42.61], [0.18, 3.82, 42.5], [4.77, 1.57, 41.84], [4.67, 6.42, 41.69], [1.89, 2.45, 41.06], [2.03, 5.64, 40.87], [2.94, 7.67, 40.19], [4.99, 3.9, 40.14], [0.11, 1.88, 39.86], [0.14, 5.85, 39.84], [0.83, 7.86, 39.55], [2.88, 3.71, 39.5], [3.79, 1.68, 38.82], [3.94, 6.42, 38.63], [1.15, 2.46, 38.0], [1.0, 5.64, 37.81], [0.09, 7.67, 37.13], [3.62, 3.9, 37.08], [2.92, 1.88, 36.79], [2.9, 5.85, 36.78], [2.2, 7.86, 36.48], [0.15, 3.71, 36.44], [4.82, 1.68, 35.76], [4.67, 6.42, 35.57], [1.89, 2.45, 34.94], [2.03, 5.64, 34.75], [2.94, 7.67, 34.07], [4.99, 3.9, 34.02], [0.11, 1.88, 33.73], [0.14, 5.85, 33.71], [0.83, 7.86, 33.42], [2.88, 3.71, 33.38], [3.79, 1.68, 32.69], [3.94, 6.42, 32.51], [1.15, 2.46, 31.88], [1.0, 5.64, 31.7], [0.09, 7.71, 30.98], [3.64, 3.9, 30.98], [2.92, 1.89, 30.66], [2.89, 5.84, 30.69], [2.2, 7.86, 30.27], [0.15, 3.74, 30.34], [4.82, 1.66, 29.67], [4.62, 6.43, 29.48], [1.9, 2.44, 28.84], [2.02, 5.68, 28.68], [2.81, 7.57, 27.92], [5.01, 3.88, 27.93], [0.1, 1.87, 27.67], [0.06, 5.84, 27.65], [0.71, 7.83, 27.45], [2.83, 3.74, 27.23], [1.35, 2.29, 25.96], [3.88, 6.14, 26.37]], "largest_force_eV_per_A": 0.076}, "notes_on_the_results": {"warnings": ["BaSrTi₂O₆'s bare levels, and so the dipole, are those of its partly filled plane, and may be far from a real surface's. So may the line-up, where the crystals hardly bond.", "The joined cell has rearranged, moving an atom of O in BiInO₃ by 2.6 Å, and another search could end elsewhere.", "The comparison with measurements had no search of the whole zone, and took every spin–orbit shift from r²SCAN, so it doesn't test how the edges of BiInO₃ are found here."]}, "run_times": ["structure search with the learned potential PET-MAD and D3 (140 atoms): 486 s on 16 vCPUs (AMD EPYC).", "r²SCAN+rVV10 potentials and edges of a bulk crystal in our DFT code, 2 runs (10 to 20 atoms): 10 s each on 16 vCPUs (AMD EPYC).", "HSE06 band edges of a bulk crystal in our DFT code (10 atoms): 11 s on 16 vCPUs (AMD EPYC).", "HSE06 band edges of a bulk crystal in our DFT code (20 atoms): 13 s on 60 vCPUs (AMD EPYC).", "r²SCAN+rVV10 relaxation of a slab in our DFT code, 3 runs (70 to 140 atoms): 70 to 311 s each on 16 vCPUs (Intel Xeon).", "r²SCAN+rVV10 single point of a slab in our DFT code, 3 runs (70 to 140 atoms): 79 to 477 s each on 16 vCPUs (Intel Xeon).", "HSE06 band edges of BaSrTi₂O₆, at listed points and over the zone, in our DFT code (10 atoms): 16 s on 16 vCPUs (AMD EPYC).", "HSE06 band edges of BiInO₃, at listed points and over the zone, in our DFT code (20 atoms): 39 s on 16 vCPUs (Intel Xeon).", "HSE06 band edges of BiInO₃ over the zone, without and with spin–orbit coupling, each started from r²SCAN, in our DFT code (20 atoms): 426 s on 16 vCPUs (Intel Xeon)."]}